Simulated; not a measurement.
{"material": "P4/nmm HfSiS(001) on Fd-3m MgIn₂S₄(100)", "family": "metals on semiconductors and insulators", "design": {"substrate": "MgIn2S4", "film": "HfSiS", "fit": 1}, "method": "One abrupt interface between two stoichiometric slabs in vacuum, at 0 K, with the film strained to the substrate. Indices are on the axes of each space group's standard setting. Each crystal was relaxed beforehand in r²SCAN+rVV10 in VASP. The learned potential PET-MAD ranked its faces and endings, and with D3 chose the arrangement, and but for magnetic metals and some other magnets set the film's thinning and inner displacements and each slab's far face, which DFT holds as they are. r²SCAN+rVV10 in our DFT code (PAW, 480 eV, dipole correction) relaxed up to 6 Å on each side of the interface, and the same atoms of each slab alone, for up to three pairs of endings. The values are those of the pair with the highest work of separation less the cost of its two cuts, which is the potential's less what the bare slabs gain in DFT. Band edges are those of the unstrained bulk crystals in HSE06, plus any spin–orbit shift from r²SCAN in VASP, lined up by the atoms' potentials in each slab's middle, and followed to the interface along any field there.", "check_against_measurements": {"summary": "The barriers were compared with published measurements on 249 pairs, whatever face was measured and with a pair's two barriers related by its measured gap, and were 0.45 eV off for electrons and 0.53 for holes (root mean square), with the largest misses on wide gaps. Their differences between two substrates under one metal beat predicting none, though for electrons only narrowly without the gaps of over 5 eV, but those between two metals on one substrate didn't: they were 0.44 eV off against 0.38, though 70% of those measured at 0.2 eV or more had the right sign. The works were compared with those of 62 pairs, mostly from liquid drops on ceramics or glass and then raised by 28% (the median by which the solid metals' calculated surface energies exceed their liquids' measured surface tensions), and were 0.76 J/m² too high on average, most of all on nitrides, SiC and diamond, and their differences were worse than predicting none (1.04 against 0.54 J/m²). The dipole is unchecked. Where two metals' barriers were calculated to differ by 0.65 eV or more, the measured difference was typically a third of that, so a ranking of metals is the calculation's, and may not hold in real contacts. The 25 electron barriers that were calculated at 0.6 eV or less, with 1.5 eV or more for holes, were 0.5 eV too low on average. About a fifth of the library was added after this comparison: most of its magnets, ordered alloys and semimetals, every crystal of over 24 atoms, and those with Pr, Nd or a noble gas. Eleven electron barriers with those metals, seven of them Cr's, were then 0.77 eV off, or 0.43 without Cr on BN, which was 2.2 eV too low. Three more were stopped unfinished.", "properties": {"electron barrier": {"bar": "missed, with an error in a change of substrate of 0.63 eV, against a bar of 0.40 and 1.31 for predicting no change", "least_change_taken_as_resolved": "0.65 eV"}, "hole barrier": {"bar": "missed, with an error in a change of substrate of 0.80 eV, against a bar of 0.40 and 1.71 for predicting no change", "least_change_taken_as_resolved": "0.8 eV"}}, "failed": {"a barrier's change between two metals on one substrate": "an error of 0.44 eV, against a bar of 0.40 and 0.38 for predicting no change", "work of separation": "an error in a change of 1.04 J/m², against a bar of 0.45 and 0.54 for predicting no change"}}, "known_limit": "Against measurements of liquid metals on crystals with a gap, this method's works of separation did worse than predicting no change. They are those of ideal, clean faces, and can be many times the measured ones, above all on diamond, SiC and nitrides. Our DFT code often warns that a k-mesh, which is shifted off Γ, lacks the crystal's symmetry. For 107 bulk crystals with that warning, the HSE06 gaps were within 0.1 eV of VASP's. Its effect on the slabs is untested.", "warnings": ["Nothing tests how far the two crystals would react in time, or whether this interface could be grown. Other faces, endings or oxygen contents can give very different values."], "caution": "Some of these results are doubtful; see the notes after them.", "substrate": {"formula": "MgIn2S4", "space_group": "Fd-3m", "lattice_lengths_A": [10.764, 10.764, 10.764], "face": "(100)", "cells_in_the_ending": 1, "outer_planes_before_relaxing": "InS₂, Mg at 1.4 Å, In₂S₄ at 2.8 Å (the cut goes through a plane of In₂S₄, and leaves it partly filled, with InS₂)", "on_the_relaxed_bare_face": "each element's outermost atom lies at a depth of 0.0 Å for S, 0.7 Å for In and 1.6 Å for Mg", "hse06_gap_eV": 2.73, "r2scan_rvv10_gap_without_spin_orbit_coupling_eV": 2.16, "spin_orbit_coupling_included": true, "bare_ionisation_energy_eV": 8.44, "bare_electron_affinity_eV": 5.71}, "film": {"formula": "HfSiS", "space_group": "P4/nmm", "lattice_lengths_A": [3.515, 3.515, 7.999], "face": "(001)", "cells_in_the_ending": 1, "outer_planes_before_relaxing": "S, Hf at 0.9 Å", "on_the_relaxed_bare_face": "each element's outermost atom lies at a depth of 0.0 Å for S, 1.0 Å for Hf and 3.2 Å for Si", "note": "The lattice lengths are the unstrained crystal's, and the bare levels the strained film's.", "bare_work_function_eV": 4.7}, "fit": "5 cells of HfSiS(001) on 1 of MgIn₂S₄(100), with [2-10] along [011], in 57.9 Å² and 109 atoms; the film is strained by −3.1% and −3.1% in the plane and +3.6% along its normal", "values": {"electron_barrier_eV": 0.12, "hole_barrier_eV": 2.6, "work_of_separation_J_per_m2": 0.3, "shortest_distance_across_A": 2.9, "interface_dipole_eV": -1.14}, "standard_errors": {"electron_barrier_eV": 0.2, "hole_barrier_eV": 0.2, "interface_dipole_eV": 0.2}, "definitions": {"electron_barrier_eV": "The substrate's conduction edge less the Fermi level.", "hole_barrier_eV": "The Fermi level less the substrate's valence edge.", "work_of_separation_J_per_m2": "The energy to part the interface into two relaxed slabs, with the film still strained.", "shortest_distance_across_A": "The shortest distance between an atom of the substrate and one of the film.", "interface_dipole_eV": "How far joining raises the film's levels against the substrate's, from where a common vacuum level puts them.", "standard_errors": "Rough allowances for tied endings, a field in a slab, charge in r²SCAN's bands or a semimetal's gap on the k-mesh. They aren't statistical, and leave out the method's own error."}, "search": ["the learned potential PET-MAD, with D3's dispersion, relaxed 32 placings, and has a work of separation of 0.33 J/m² for this one", "MgIn₂S₄ ends, before relaxing and in one cell of its face, in InS₂, Mg at 1.4 Å, In₂S₄ at 2.8 Å (the cut goes through a plane of In₂S₄, and leaves it partly filled, with InS₂)", "HfSiS ends, before relaxing and in one cell of its face, in S, Hf at 0.9 Å"], "other_endings": [], "bonding": "shortest distance across 2.90 Å (S–In, the film's atom first); contacts within 1.17 times their covalent radii and 0.7 Å of both atoms' shortest: Hf–S 3.5 per nm² at 3.13 Å", "structure": {"cell_A": [[7.612, 0.0, 0.0], [0.0, 7.612, 0.0], [0.0, 0.0, 50.4]], "symbols": "S In S Mg S S In In S S Mg S S In In S S Mg S S In In S S Mg S S In In S S Mg S S In In S S Mg S S In In S S Mg S In S S Hf Si Si Hf S S Hf Si Si Hf S S Hf Si Si Hf S S Hf Si Si Hf S S Hf Si Si Hf S S Hf Si Si Hf S S Hf Si Si Hf S S Hf Si Si Hf S S Hf Si Si Hf S S Hf Si Si Hf S", "substrate_atoms": 49, "positions_from_the_learned_potential_A": [[5.64, 0.52, 7.07], [3.84, 1.77, 7.84], [2.02, 3.24, 7.52], [6.57, 0.06, 9.21], [3.93, 5.58, 9.96], [3.9, 1.94, 10.38], [1.96, 3.84, 9.96], [5.65, 3.88, 10.57], [7.51, 2.09, 10.32], [7.6, 5.63, 10.21], [3.84, 7.39, 11.61], [5.9, 3.85, 13.05], [1.86, 3.84, 12.7], [0.11, 5.74, 12.9], [0.07, 1.94, 12.9], [1.84, 0.02, 12.98], [5.88, 7.59, 12.98], [3.81, 3.81, 14.26], [0.0, 1.8, 15.53], [0.0, 5.81, 15.53], [5.71, -0.0, 15.6], [1.9, -0.0, 15.6], [3.81, 5.81, 15.67], [3.81, 1.8, 15.67], [7.61, 3.81, 16.95], [2.01, -0.0, 18.22], [5.61, -0.0, 18.22], [3.81, 1.9, 18.29], [3.81, 5.71, 18.29], [5.61, 3.81, 18.36], [2.01, 3.81, 18.36], [0.0, 0.0, 19.64], [3.79, 5.6, 20.95], [3.82, 2.01, 20.95], [1.92, 3.77, 20.97], [5.68, 3.84, 20.97], [7.58, 2.01, 21.02], [0.02, 5.6, 21.02], [3.84, 7.61, 22.34], [5.86, 3.85, 23.64], [1.72, 3.76, 23.63], [0.07, 5.76, 23.53], [7.51, 1.85, 23.54], [1.82, 0.08, 23.9], [5.82, 7.53, 23.95], [3.78, 3.79, 25.06], [3.01, 5.44, 26.6], [3.69, 7.6, 25.88], [4.48, 2.1, 26.58], [2.97, 5.29, 43.33], [5.25, 4.53, 42.3], [4.49, 6.06, 40.17], [3.73, 3.77, 40.17], [2.98, 5.29, 38.03], [5.26, 4.53, 37.07], [2.98, 5.3, 35.03], [5.26, 4.54, 34.07], [4.49, 6.05, 31.92], [3.74, 3.78, 31.9], [2.98, 5.28, 29.7], [5.33, 4.56, 28.77], [4.49, 2.25, 43.33], [6.77, 1.49, 42.3], [6.02, 3.01, 40.17], [5.25, 0.73, 40.17], [4.5, 2.25, 38.03], [6.78, 1.49, 37.07], [4.5, 2.25, 35.03], [6.78, 1.49, 34.07], [6.01, 3.01, 31.92], [5.26, 0.74, 31.92], [4.5, 2.27, 29.7], [6.82, 1.48, 28.79], [7.54, 3.77, 43.33], [2.21, 3.01, 42.3], [1.45, 4.53, 40.17], [0.69, 2.25, 40.17], [7.54, 3.77, 38.03], [2.21, 3.01, 37.07], [7.54, 3.77, 35.03], [2.22, 3.01, 34.07], [1.46, 4.54, 31.92], [0.69, 2.26, 31.94], [7.54, 3.78, 29.8], [2.15, 3.0, 28.77], [1.45, 0.73, 43.33], [3.73, 7.58, 42.3], [2.97, 1.49, 40.17], [2.21, 6.82, 40.17], [1.45, 0.73, 38.03], [3.74, 7.58, 37.07], [1.45, 0.73, 35.03], [3.74, 7.58, 34.07], [2.98, 1.5, 31.92], [2.22, 6.82, 31.92], [1.44, 0.73, 29.82], [3.74, 7.59, 28.86], [6.01, 6.82, 43.33], [0.69, 6.06, 42.3], [7.54, 7.58, 40.17], [6.78, 5.29, 40.17], [6.02, 6.82, 38.03], [0.69, 6.06, 37.07], [6.02, 6.82, 35.03], [0.69, 6.06, 34.07], [7.54, 7.58, 31.94], [6.78, 5.3, 31.94], [6.03, 6.82, 29.81], [0.66, 6.08, 28.79]], "relaxed_positions_A": [[5.64, 0.52, 7.07], [3.84, 1.77, 7.84], [2.02, 3.24, 7.52], [6.57, 0.06, 9.21], [3.93, 5.58, 9.96], [3.9, 1.94, 10.38], [1.96, 3.84, 9.96], [5.65, 3.88, 10.57], [7.51, 2.09, 10.32], [7.6, 5.63, 10.21], [3.84, 7.39, 11.61], [5.9, 3.85, 13.05], [1.86, 3.84, 12.7], [0.11, 5.74, 12.9], [0.07, 1.94, 12.9], [1.84, 0.02, 12.98], [5.88, 7.59, 12.98], [3.81, 3.81, 14.26], [0.0, 1.8, 15.53], [0.0, 5.81, 15.53], [5.71, 0.0, 15.6], [1.9, 0.0, 15.6], [3.81, 5.81, 15.67], [3.81, 1.8, 15.67], [7.61, 3.81, 16.95], [2.01, 0.0, 18.22], [5.61, 0.0, 18.22], [3.81, 1.9, 18.29], [3.81, 5.71, 18.29], [5.61, 3.81, 18.36], [2.01, 3.81, 18.36], [0.0, 0.0, 19.64], [3.79, 5.61, 20.93], [3.82, 2.0, 20.94], [1.91, 3.77, 21.0], [5.69, 3.84, 21.0], [7.57, 2.0, 21.02], [0.03, 5.6, 21.01], [3.82, 7.61, 22.37], [5.85, 3.86, 23.63], [1.74, 3.75, 23.62], [0.09, 5.76, 23.57], [7.5, 1.84, 23.57], [1.82, 0.1, 23.9], [5.79, 7.5, 23.93], [3.79, 3.8, 25.09], [2.95, 5.45, 26.57], [3.74, 7.59, 25.95], [4.55, 2.11, 26.57], [2.97, 5.3, 43.36], [5.26, 4.54, 42.33], [4.5, 6.06, 40.2], [3.74, 3.78, 40.2], [2.98, 5.3, 38.06], [5.26, 4.54, 37.1], [2.98, 5.3, 35.05], [5.26, 4.54, 34.1], [4.5, 6.06, 31.93], [3.74, 3.78, 31.91], [2.98, 5.28, 29.7], [5.33, 4.57, 28.75], [4.5, 2.26, 43.36], [6.78, 1.49, 42.33], [6.02, 3.02, 40.2], [5.26, 0.73, 40.2], [4.5, 2.26, 38.06], [6.79, 1.5, 37.1], [4.5, 2.26, 35.05], [6.79, 1.5, 34.1], [6.02, 3.02, 31.93], [5.26, 0.74, 31.93], [4.51, 2.28, 29.7], [6.83, 1.48, 28.77], [7.54, 3.78, 43.36], [2.21, 3.02, 42.33], [1.45, 4.54, 40.2], [0.69, 2.25, 40.2], [7.55, 3.78, 38.06], [2.22, 3.02, 37.1], [7.55, 3.78, 35.05], [2.22, 3.02, 34.1], [1.47, 4.54, 31.93], [0.7, 2.26, 31.95], [7.55, 3.78, 29.8], [2.16, 2.99, 28.75], [1.45, 0.73, 43.36], [3.73, 7.58, 42.33], [2.98, 1.5, 40.2], [2.21, 6.82, 40.2], [1.46, 0.73, 38.06], [3.74, 7.58, 37.1], [1.46, 0.74, 35.05], [3.74, 7.59, 34.1], [2.99, 1.5, 31.93], [2.22, 6.82, 31.93], [1.45, 0.73, 29.81], [3.74, 7.59, 28.86], [6.02, 6.82, 43.36], [0.69, 6.06, 42.33], [7.54, 7.58, 40.2], [6.78, 5.3, 40.2], [6.02, 6.82, 38.06], [0.7, 6.06, 37.1], [6.03, 6.82, 35.05], [0.7, 6.06, 34.1], [7.55, 7.59, 31.95], [6.79, 5.3, 31.95], [6.03, 6.83, 29.81], [0.66, 6.08, 28.77]], "largest_force_eV_per_A": 0.011}, "notes_on_the_results": {"warnings": ["Alone, the slab of MgIn₂S₄ has states deep in its gap, as a face that isn't fully reconstructed does. Its bare levels, the dipole and the work may therefore be far from a real surface's, and so may the line-up where the crystals hardly bond.", "The Fermi level has reached r²SCAN's own conduction band, whose carriers hold it back, so the barriers are less sure. The edges are read just behind the relaxed atoms.", "HfSiS has few states at its Fermi level, which its faces, strain or doping can therefore move, and it's calculated without spin–orbit coupling.", "The joined cell has rearranged, moving an atom of S in MgIn₂S₄ by 3.0 Å, and another search could end elsewhere.", "Alone, the slab of MgIn₂S₄ has rearranged, moving an atom of S by 3.5 Å, much as in the joined cell. Its bare levels are that slab's, and the work is measured against it."]}, "run_times": ["structure search with the learned potential PET-MAD and D3 (109 atoms): 234 s on 16 vCPUs (AMD EPYC).", "r²SCAN+rVV10 potentials and edges of a bulk crystal in our DFT code (14 atoms): 9 s on 16 vCPUs (AMD EPYC).", "HSE06 band edges of a bulk crystal in our DFT code (14 atoms): 21 s on 16 vCPUs (Intel Xeon).", "r²SCAN+rVV10 relaxation of a slab in our DFT code, 3 runs (49 to 109 atoms): 40 to 268 s each on 16 vCPUs (AMD EPYC, Intel Xeon).", "r²SCAN+rVV10 single point of a slab in our DFT code (109 atoms): 465 s on 60 vCPUs (AMD EPYC).", "r²SCAN+rVV10 single point of a slab in our DFT code, 2 runs (49 to 60 atoms): 139 to 207 s each on 16 vCPUs (Intel Xeon)."]}